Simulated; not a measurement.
{"series": "Ordered monolayers: R–PO(OH)₂ → RPO₃H* + H*; bare monoclinic WO₃(001); 3.69 molecules per nm²", "what_changes": "the tail", "about": "These values are gathered from the members' own records, and the series may have further members that aren't given here. A pair of members is compared in the methods that have both. The methods disagree on it if two put it in opposite orders, each by more than any stated margin, and it's otherwise too close to tell if one is within that margin. Signs are counted likewise. A percentage is null where the mean size is within the margin. Agreement between methods doesn't show that they're right.", "quantities": [{"quantity": "the energy of the equation, per molecule, in eV", "members": [{"member": "R = ethyl", "note": "Protons moved as it relaxed. In each cell the molecules have given none to the face, where by the equation they give 2. The values are of the relaxed structure.", "rev-vdW-DF2": -2.1, "r²SCAN+rVV10": -2.25, "optB88-vdW": -2.31, "BEEF-vdW": -1.43}, {"member": "R = butyl", "note": "Protons moved as it relaxed. In each cell the molecules have given none to the face, where by the equation they give 2. The values are of the relaxed structure.", "rev-vdW-DF2": -2.18, "r²SCAN+rVV10": -2.33, "optB88-vdW": -2.46, "BEEF-vdW": -1.46}, {"member": "R = 1H,1H,2H,2H-perfluorohexyl", "note": "Protons moved as it relaxed. In each cell the molecules have given none to the face, where by the equation they give 2. The values are of the relaxed structure.", "rev-vdW-DF2": -2.4, "r²SCAN+rVV10": -2.6, "optB88-vdW": -2.8, "BEEF-vdW": -1.91}, {"member": "R = pentafluorophenyl", "note": "Protons moved as it relaxed. In each cell the molecules have given none to the face, where by the equation they give 2. The values are of the relaxed structure.", "rev-vdW-DF2": -2.18, "r²SCAN+rVV10": -2.42, "optB88-vdW": -2.54, "BEEF-vdW": -1.54}, {"member": "R = phenyl", "note": "Protons moved as it relaxed. In each cell the molecules have given none to the face, where by the equation they give 2. The values are of the relaxed structure.", "rev-vdW-DF2": -2.2, "r²SCAN+rVV10": -2.38, "optB88-vdW": -2.49, "BEEF-vdW": -1.53}, {"member": "R = benzyl", "note": "Protons moved as it relaxed. In each cell the molecules have given none to the face, where by the equation they give 2. The values are of the relaxed structure.", "rev-vdW-DF2": -2.36, "r²SCAN+rVV10": -2.5, "optB88-vdW": -2.64, "BEEF-vdW": -1.72}, {"member": "R = octyl", "note": "Protons moved as it relaxed. In each cell the molecules have given none to the face, where by the equation they give 2. The values are of the relaxed structure.", "rev-vdW-DF2": -2.48, "r²SCAN+rVV10": -2.62, "optB88-vdW": -2.89, "BEEF-vdW": -1.79}, {"member": "R = 1H,1H,2H,2H-perfluorodecyl", "note": "Protons moved as it relaxed. In each cell the molecules have given none to the face, where by the equation they give 2. The values are of the relaxed structure.", "rev-vdW-DF2": -2.65, "r²SCAN+rVV10": -2.9, "optB88-vdW": -3.26, "BEEF-vdW": -2.28}, {"member": "R = 11-aminoundecyl", "note": "Protons moved as it relaxed. In each cell the molecules have given none to the face, where by the equation they give 2. The values are of the relaxed structure.", "rev-vdW-DF2": -2.8, "r²SCAN+rVV10": -2.98, "optB88-vdW": -3.36, "BEEF-vdW": -2.04}, {"member": "R = 11-hydroxyundecyl", "note": "Protons moved as it relaxed. In each cell the molecules have given none to the face, where by the equation they give 2. The values are of the relaxed structure.", "rev-vdW-DF2": -2.79, "r²SCAN+rVV10": -2.95, "optB88-vdW": -3.33, "BEEF-vdW": -2.0}, {"member": "R = undec-10-enyl", "note": "Protons moved as it relaxed. In each cell the molecules have given none to the face, where by the equation they give 2. The values are of the relaxed structure.", "rev-vdW-DF2": -2.69, "r²SCAN+rVV10": -2.82, "optB88-vdW": -3.18, "BEEF-vdW": -2.02}, {"member": "R = undecyl", "note": "Protons moved as it relaxed. In each cell the molecules have given none to the face, where by the equation they give 2. The values are of the relaxed structure.", "rev-vdW-DF2": -2.73, "r²SCAN+rVV10": -2.89, "optB88-vdW": -3.25, "BEEF-vdW": -1.95}, {"member": "R = 12,12,12-trifluorododecyl", "note": "Protons moved as it relaxed. In each cell the molecules have given none to the face, where by the equation they give 2. The values are of the relaxed structure.", "rev-vdW-DF2": -2.88, "r²SCAN+rVV10": -3.05, "optB88-vdW": -3.47, "BEEF-vdW": -2.13}, {"member": "R = biphenyl-4-yl", "note": "Protons moved as it relaxed. In each cell the molecules have given none to the face, where by the equation they give 2. The values are of the relaxed structure.", "rev-vdW-DF2": -2.59, "r²SCAN+rVV10": -2.78, "optB88-vdW": -2.99, "BEEF-vdW": -1.85}, {"member": "R = dodecyl", "note": "Protons moved as it relaxed. In each cell the molecules have given none to the face, where by the equation they give 2. The values are of the relaxed structure.", "rev-vdW-DF2": -2.8, "r²SCAN+rVV10": -2.93, "optB88-vdW": -3.34, "BEEF-vdW": -2.08}, {"member": "R = octadecyl", "note": "Protons moved as it relaxed. In each cell the molecules have given none to the face, where by the equation they give 2. The values are of the relaxed structure.", "rev-vdW-DF2": -3.34, "r²SCAN+rVV10": -3.46, "optB88-vdW": -4.1, "BEEF-vdW": -2.45}], "agreement": {"margin": 0.1, "r²SCAN+rVV10 against rev-vdW-DF2": {"on_each_member's_sign": {"agree": 16, "disagree": 0}, "on_each_pair's_order": {"agree": 93, "disagree": 0, "too_close_to_tell": 27}, "mean_difference": -0.168, "mean_absolute_difference_as_percent_of_the_mean_size": 6.5, "mean_absolute_difference_in_changes_between_members_as_percent_of_their_mean_size": 11.2}, "optB88-vdW against rev-vdW-DF2": {"on_each_member's_sign": {"agree": 16, "disagree": 0}, "on_each_pair's_order": {"agree": 92, "disagree": 0, "too_close_to_tell": 28}, "mean_difference": -0.453, "mean_absolute_difference_as_percent_of_the_mean_size": 17.6, "mean_absolute_difference_in_changes_between_members_as_percent_of_their_mean_size": 45.9}, "BEEF-vdW against rev-vdW-DF2": {"on_each_member's_sign": {"agree": 16, "disagree": 0}, "on_each_pair's_order": {"agree": 85, "disagree": 4, "too_close_to_tell": 31}, "mean_difference": 0.687, "mean_absolute_difference_as_percent_of_the_mean_size": 26.7, "mean_absolute_difference_in_changes_between_members_as_percent_of_their_mean_size": 34.0}}}, {"quantity": "the change of work function, in eV"}]}